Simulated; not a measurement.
{"material": "P6₃/mmc YSF(0001) on Cmcm DyCl₃(001)", "family": "junctions of semiconductors and insulators", "design": {"substrate": "DyCl3", "film": "YSF", "fit": 1}, "method": "One abrupt interface between two stoichiometric slabs in vacuum, at 0 K, with the film strained to the substrate. Indices are on the axes of each space group's standard setting. Each crystal was relaxed beforehand in r²SCAN+rVV10 in VASP. The learned potential PET-MAD ranked its faces and endings, and with D3 chose the arrangement, and but for magnetic metals and some other magnets set the film's thinning and inner displacements and each slab's far face, which DFT holds as they are. r²SCAN+rVV10 in our DFT code (PAW, 480 eV, dipole correction) relaxed up to 6 Å on each side of the interface, and the same atoms of each slab alone, for up to three pairs of endings. The values are those of the pair with the highest work of separation less the cost of its two cuts, which is the potential's less what the bare slabs gain in DFT. Band edges are those of the unstrained bulk crystals in HSE06, plus any spin–orbit shift from r²SCAN in VASP, lined up by the atoms' potentials in each slab's middle, and followed to the interface along any field there.", "check_against_measurements": {"summary": "The valence offsets were compared with published measurements on 103 pairs, whatever face was measured, and the conduction offsets on 40, many of them derived from measured gaps. They were 0.91 and 0.93 eV off (root mean square). Half of the valence offsets were within 0.38 eV, but 19 missed by over 1 eV, and the worst by 3.9 eV. Sorted afterwards, those with a face that is said to be made neutral by a partly filled plane, or with a warning of a field, did no better than predicting no change, and those with a gap of over 6 eV were about 1.2 eV off. The work and the dipole are unchecked. About a fifth of the library was added after this comparison: most of its magnets, ordered alloys and semimetals, every crystal of over 24 atoms, and those with Pr, Nd or a noble gas.", "properties": {"valence offset": {"bar": "missed, with a mean error in a change of 0.92 eV, against a bar of 0.35 and 1.76 for predicting no change", "least_change_taken_as_resolved": "0.95 eV"}, "conduction offset": {"bar": "missed, with a mean error in a change of 0.70 eV, against a bar of 0.35 and 1.42 for predicting no change", "least_change_taken_as_resolved": "0.95 eV"}}}, "known_limit": "Where our DFT code holds a lanthanide's 4f shell in the core, it uses pslibrary's PAW files with an added f projector. That projector was set by agreement with VASP, so a repeat in VASP isn't wholly independent.", "warnings": ["The 4f electrons of Dy are held in the core, as for a trivalent atom, by pslibrary's PAW files with an added f projector that was set by agreement with VASP.", "Nothing tests how far the two crystals would react in time, or whether this interface could be grown. Other faces, endings or oxygen contents can give very different values."], "caution": "Some of these results are doubtful; see the notes after them.", "substrate": {"formula": "DyCl3", "space_group": "Cmcm", "lattice_lengths_A": [3.777, 11.799, 8.463], "face": "(001)", "cells_in_the_ending": 1, "outer_planes_before_relaxing": "Cl, DyCl at 1.6 Å", "on_the_relaxed_bare_face": "each element's outermost atom lies at a depth of 0.0 Å for Cl and 1.7 Å for Dy", "hse06_gap_eV": 4.78, "r2scan_rvv10_gap_without_spin_orbit_coupling_eV": 3.98, "spin_orbit_coupling_included": true, "bare_ionisation_energy_eV": 8.62, "bare_electron_affinity_eV": 3.83}, "film": {"formula": "YSF", "space_group": "P6_3/mmc", "lattice_lengths_A": [4.027, 4.027, 16.708], "face": "(0001)", "cells_in_the_ending": 2, "outer_planes_before_relaxing": "YF₂, S₂ at 2.7 Å", "on_the_relaxed_bare_face": "each element's outermost atom lies at a depth of 0.0 Å for F, 1.0 Å for Y and 2.9 Å for S", "note": "The lattice lengths are the unstrained crystal's, and the bare levels the strained film's.", "hse06_gap_eV": 3.53, "r2scan_rvv10_gap_without_spin_orbit_coupling_eV": 2.94, "spin_orbit_coupling_included": true, "bare_ionisation_energy_eV": 7.32, "bare_electron_affinity_eV": 3.78}, "fit": "6 cells of YSF(0001) on 4 of DyCl₃(001), with [2-1-10] along [310], in 89.1 Å² and 188 atoms; the film is strained by +4.6% and +1.1% in the plane and −1.5% along its normal", "values": {"valence_offset_eV": 1.0, "conduction_offset_eV": -0.25, "work_of_separation_J_per_m2": 0.62, "shortest_distance_across_A": 2.17, "interface_dipole_eV": -0.3, "alignment": "straddling (type I), with the lower conduction edge in YSF and the higher valence edge in YSF"}, "standard_errors": {}, "definitions": {"valence_offset_eV": "The film's valence edge less the substrate's.", "conduction_offset_eV": "The film's conduction edge less the substrate's.", "work_of_separation_J_per_m2": "The energy to part the interface into two relaxed slabs, with the film still strained.", "shortest_distance_across_A": "The shortest distance between an atom of the substrate and one of the film.", "interface_dipole_eV": "How far joining raises the film's levels against the substrate's, from where a common vacuum level puts them."}, "search": ["the learned potential PET-MAD, with D3's dispersion, relaxed 32 placings, and has a work of separation of 0.62 J/m² for this one", "DyCl₃ ends, before relaxing and in one cell of its face, in Cl, DyCl at 1.6 Å", "YSF(0001) is made neutral by a partly filled outer plane, and ends, before relaxing and in 2 cells of its face, in YF₂, S₂ at 2.7 Å", "the potential has no spin, and was given Y in place of Dy"], "other_endings": [], "bonding": "shortest distance across 2.17 Å (F–Dy, the film's atom first); contacts within 1.17 times their covalent radii and 0.7 Å of both atoms' shortest: F–Dy 4.5 per nm² at 2.17–2.42 Å, Y–Cl 4.5 per nm² at 2.61–3.24 Å", "structure": {"cell_A": [[5.665, 5.899, 0.0], [-9.442, 5.899, 0.0], [0.0, 0.0, 60.48]], "symbols": "Cl Dy Cl Cl Cl Dy Cl Cl Cl Dy Cl Cl Cl Dy Cl Cl Cl Dy Cl Cl Cl Dy Cl Cl Cl Dy Cl Cl Cl Dy Cl Cl Cl Dy Cl Cl Cl Dy Cl Cl Cl Dy Cl Cl Cl Dy Cl Cl Cl Dy Cl Cl Cl Dy Cl Cl Cl Dy Cl Cl Cl Dy Cl Cl Cl Dy Cl Cl Cl Dy Cl Cl Cl Dy Cl Cl Cl Dy Cl Cl F Y F S S Y Y S S Y F F Y F F S S Y Y S S Y F F Y F F S S Y Y S S Y F F F Y F S S Y Y S S Y F F Y F F S S Y Y S S Y F F Y F F S S Y Y S S Y F F F Y F S S Y Y S S Y F F Y F F S S Y Y S S Y F F Y F F S S Y Y S S Y F F", "substrate_atoms": 80, "positions_from_the_learned_potential_A": [[-3.78, 9.77, 6.94], [-1.89, 8.81, 8.61], [-3.78, 6.9, 8.48], [-3.78, 10.08, 10.15], [-1.89, 7.64, 11.27], [-3.78, 8.93, 12.84], [-7.55, 4.89, 12.84], [-1.89, 7.64, 14.39], [-3.78, 10.06, 15.52], [-1.89, 8.77, 17.07], [-3.78, 6.91, 17.07], [-3.78, 10.06, 18.62], [-1.89, 7.64, 19.75], [-3.78, 8.93, 21.3], [-7.55, 4.89, 21.3], [-1.91, 7.79, 22.96], [-4.05, 10.15, 24.22], [-1.84, 9.42, 25.42], [-3.53, 7.45, 26.08], [-3.0, 10.58, 27.43], [-5.67, 3.87, 6.94], [-3.78, 2.91, 8.61], [-0.0, 6.9, 8.48], [-5.67, 4.18, 10.15], [1.89, 7.64, 11.27], [0.0, 8.93, 12.84], [-3.78, 4.89, 12.84], [1.89, 7.64, 14.39], [-5.67, 4.16, 15.52], [-3.78, 2.87, 17.07], [0.0, 6.91, 17.07], [-5.67, 4.16, 18.62], [1.89, 7.64, 19.75], [0.0, 8.93, 21.3], [-3.78, 4.89, 21.3], [1.87, 7.61, 22.86], [-5.44, 4.23, 23.92], [-3.68, 2.91, 25.81], [-0.24, 7.34, 26.06], [-5.26, 4.73, 26.97], [1.89, 3.87, 6.94], [-5.67, 8.81, 8.61], [-7.56, 6.9, 8.48], [1.89, 4.18, 10.15], [-5.66, 7.64, 11.27], [1.89, 3.03, 12.84], [3.78, 4.89, 12.84], [-5.67, 7.64, 14.39], [1.89, 4.16, 15.52], [-5.67, 8.77, 17.07], [-7.55, 6.91, 17.07], [1.89, 4.16, 18.62], [-5.67, 7.64, 19.75], [1.89, 3.03, 21.3], [3.78, 4.89, 21.3], [-5.63, 7.68, 22.81], [1.92, 4.17, 24.22], [-5.84, 8.7, 26.11], [-7.51, 6.77, 25.24], [3.52, 4.58, 28.13], [-1.89, 3.87, 6.94], [-0.0, 2.91, 8.61], [3.78, 6.9, 8.48], [-1.89, 4.18, 10.15], [0.0, 1.74, 11.27], [-1.89, 3.03, 12.84], [-0.0, 4.89, 12.84], [-0.0, 1.74, 14.39], [-1.89, 4.16, 15.52], [0.0, 2.87, 17.07], [3.78, 6.91, 17.07], [-1.89, 4.16, 18.62], [-0.0, 1.74, 19.75], [-1.89, 3.03, 21.3], [-0.0, 4.89, 21.3], [-0.01, 1.69, 22.79], [-1.91, 4.16, 23.99], [-0.04, 2.75, 25.33], [3.75, 6.85, 25.61], [-1.57, 3.96, 27.15], [-5.75, 8.76, 53.06], [3.59, 5.05, 52.51], [-2.93, 7.28, 53.54], [-6.27, 5.75, 50.44], [-3.62, 8.57, 50.42], [-4.05, 6.31, 48.87], [-1.21, 9.27, 49.12], [-4.57, 4.0, 47.61], [-1.74, 6.95, 47.61], [-4.57, 4.02, 44.88], [-4.05, 6.3, 44.89], [-6.36, 5.67, 44.88], [-1.74, 6.97, 44.88], [-1.21, 9.25, 44.89], [-3.52, 8.62, 44.88], [-4.57, 4.0, 42.15], [-1.74, 6.95, 42.15], [-4.05, 6.31, 40.77], [-1.22, 9.26, 40.77], [-6.36, 5.68, 39.38], [-3.53, 8.62, 39.38], [-6.36, 5.66, 36.65], [-4.05, 6.32, 36.65], [-4.57, 4.01, 36.65], [-3.53, 8.61, 36.65], [-1.22, 9.27, 36.65], [-1.74, 6.96, 36.65], [-6.28, 5.68, 33.92], [-3.59, 8.61, 33.85], [-4.04, 6.3, 32.41], [-1.23, 9.26, 32.58], [-4.6, 3.95, 31.05], [-1.63, 6.93, 31.16], [0.35, 7.59, 29.3], [1.88, 8.08, 27.91], [-1.0, 9.24, 29.03], [-4.49, 4.83, 53.06], [-4.59, 7.02, 52.51], [-1.67, 3.34, 53.54], [0.66, 7.71, 50.44], [-2.36, 4.64, 50.42], [-2.79, 2.38, 48.87], [0.05, 5.34, 49.12], [2.35, 5.97, 47.61], [-0.48, 3.02, 47.61], [2.35, 5.98, 44.88], [-2.79, 2.37, 44.89], [0.57, 7.63, 44.88], [-0.48, 3.04, 44.88], [0.05, 5.32, 44.89], [-2.27, 4.69, 44.88], [2.35, 5.97, 42.15], [-0.48, 3.02, 42.15], [-2.79, 2.38, 40.77], [0.04, 5.33, 40.77], [0.57, 7.64, 39.38], [-2.27, 4.69, 39.38], [0.56, 7.62, 36.65], [-2.79, 2.39, 36.65], [2.35, 5.97, 36.65], [-2.27, 4.67, 36.65], [0.04, 5.34, 36.65], [-0.48, 3.02, 36.65], [0.61, 7.69, 33.95], [-2.35, 4.69, 33.91], [-2.78, 2.38, 32.49], [0.03, 5.33, 32.7], [2.18, 6.0, 31.08], [-0.42, 3.08, 31.21], [1.36, 3.58, 29.2], [0.38, 5.48, 28.72], [1.36, 3.16, 26.97], [2.43, 6.8, 53.06], [-3.33, 3.08, 52.51], [-4.19, 11.21, 53.54], [1.92, 3.78, 50.44], [-1.1, 0.7, 50.42], [4.13, 4.35, 48.87], [1.31, 1.41, 49.12], [-5.83, 7.93, 47.61], [-3.0, 10.88, 47.61], [-5.83, 7.95, 44.88], [4.14, 4.33, 44.89], [1.83, 3.7, 44.88], [-3.0, 10.9, 44.88], [1.31, 1.38, 44.89], [-1.01, 0.75, 44.88], [-5.83, 7.93, 42.15], [-3.0, 10.88, 42.15], [4.13, 4.35, 40.77], [1.3, 1.4, 40.77], [1.83, 3.71, 39.38], [-1.01, 0.76, 39.38], [1.82, 3.69, 36.65], [4.13, 4.36, 36.65], [-5.83, 7.94, 36.65], [-1.01, 0.74, 36.65], [1.3, 1.41, 36.65], [-3.0, 10.89, 36.65], [1.92, 3.72, 33.93], [-1.06, 0.71, 33.89], [4.15, 4.34, 32.39], [1.29, 1.38, 32.63], [-5.99, 7.89, 31.01], [-2.9, 10.9, 31.15], [-6.86, 5.69, 29.04], [-6.01, 7.39, 27.84], [1.11, 1.43, 29.01]], "relaxed_positions_A": [[-3.78, 9.77, 6.94], [-1.89, 8.81, 8.61], [-3.78, 6.9, 8.48], [-3.78, 10.08, 10.15], [-1.89, 7.64, 11.27], [-3.78, 8.93, 12.84], [-7.55, 4.89, 12.84], [-1.89, 7.64, 14.39], [-3.78, 10.06, 15.52], [-1.89, 8.77, 17.07], [-3.78, 6.91, 17.07], [-3.78, 10.06, 18.62], [-1.89, 7.64, 19.75], [-3.78, 8.93, 21.3], [-7.55, 4.89, 21.3], [-1.91, 7.79, 22.96], [-4.05, 10.16, 24.18], [-1.84, 9.42, 25.39], [-3.53, 7.45, 26.03], [-3.0, 10.55, 27.41], [-5.67, 3.87, 6.94], [-3.78, 2.91, 8.61], [-0.0, 6.9, 8.48], [-5.67, 4.18, 10.15], [1.89, 7.64, 11.27], [0.0, 8.93, 12.84], [-3.78, 4.89, 12.84], [1.89, 7.64, 14.39], [-5.67, 4.16, 15.52], [-3.78, 2.87, 17.07], [0.0, 6.91, 17.07], [-5.67, 4.16, 18.62], [1.89, 7.64, 19.75], [0.0, 8.93, 21.3], [-3.78, 4.89, 21.3], [1.87, 7.61, 22.88], [-5.44, 4.23, 23.9], [-3.67, 2.88, 25.74], [-0.26, 7.33, 26.05], [-5.24, 4.71, 26.94], [1.89, 3.87, 6.94], [-5.67, 8.81, 8.61], [-7.56, 6.9, 8.48], [1.89, 4.18, 10.15], [-5.66, 7.64, 11.27], [1.89, 3.03, 12.84], [3.78, 4.89, 12.84], [-5.67, 7.64, 14.39], [1.89, 4.16, 15.52], [-5.67, 8.77, 17.07], [-7.55, 6.91, 17.07], [1.89, 4.16, 18.62], [-5.67, 7.64, 19.75], [1.89, 3.03, 21.3], [3.78, 4.89, 21.3], [-5.63, 7.68, 22.82], [1.9, 4.15, 24.17], [-5.85, 8.68, 26.03], [-7.52, 6.73, 25.22], [3.49, 4.57, 28.07], [-1.89, 3.87, 6.94], [-0.0, 2.91, 8.61], [3.78, 6.9, 8.48], [-1.89, 4.18, 10.15], [0.0, 1.74, 11.27], [-1.89, 3.03, 12.84], [0.0, 4.89, 12.84], [0.0, 1.74, 14.39], [-1.89, 4.16, 15.52], [0.0, 2.87, 17.07], [3.78, 6.91, 17.07], [-1.89, 4.16, 18.62], [0.0, 1.74, 19.75], [-1.89, 3.03, 21.3], [0.0, 4.89, 21.3], [-0.03, 1.68, 22.77], [-1.9, 4.16, 23.98], [-0.05, 2.71, 25.3], [3.74, 6.82, 25.57], [-1.55, 3.9, 27.14], [-5.75, 8.77, 52.99], [3.59, 5.06, 52.44], [-2.93, 7.28, 53.48], [-6.26, 5.75, 50.37], [-3.61, 8.58, 50.35], [-4.05, 6.32, 48.8], [-1.2, 9.28, 49.05], [-4.57, 4.01, 47.54], [-1.74, 6.96, 47.54], [-4.57, 4.02, 44.81], [-4.04, 6.31, 44.82], [-6.35, 5.67, 44.81], [-1.74, 6.97, 44.81], [-1.21, 9.26, 44.82], [-3.52, 8.62, 44.81], [-4.57, 4.01, 42.08], [-1.74, 6.96, 42.08], [-4.05, 6.32, 40.7], [-1.21, 9.27, 40.7], [-6.35, 5.68, 39.31], [-3.52, 8.63, 39.31], [-6.36, 5.66, 36.59], [-4.05, 6.33, 36.58], [-4.57, 4.01, 36.59], [-3.52, 8.61, 36.59], [-1.22, 9.28, 36.58], [-1.74, 6.96, 36.59], [-6.28, 5.68, 33.87], [-3.6, 8.61, 33.81], [-4.03, 6.31, 32.36], [-1.23, 9.26, 32.53], [-4.6, 3.95, 31.0], [-1.63, 6.93, 31.12], [0.35, 7.6, 29.22], [1.88, 8.06, 27.83], [-0.99, 9.25, 29.01], [-4.49, 4.84, 52.99], [-4.59, 7.02, 52.44], [-1.67, 3.35, 53.48], [0.66, 7.72, 50.37], [-2.35, 4.64, 50.35], [-2.79, 2.39, 48.8], [0.05, 5.35, 49.05], [2.36, 5.97, 47.54], [-0.48, 3.02, 47.54], [2.36, 5.99, 44.81], [-2.78, 2.37, 44.82], [0.57, 7.64, 44.81], [-0.48, 3.04, 44.81], [0.05, 5.32, 44.82], [-2.26, 4.69, 44.81], [2.36, 5.97, 42.08], [-0.48, 3.02, 42.08], [-2.79, 2.39, 40.7], [0.05, 5.34, 40.7], [0.57, 7.65, 39.31], [-2.26, 4.7, 39.31], [0.57, 7.63, 36.59], [-2.79, 2.4, 36.58], [2.35, 5.98, 36.59], [-2.27, 4.68, 36.59], [0.04, 5.35, 36.58], [-0.48, 3.03, 36.59], [0.61, 7.69, 33.9], [-2.35, 4.7, 33.87], [-2.78, 2.39, 32.44], [0.03, 5.34, 32.65], [2.18, 6.0, 31.02], [-0.42, 3.08, 31.17], [1.32, 3.58, 29.12], [0.35, 5.49, 28.68], [1.36, 3.14, 26.91], [2.43, 6.8, 52.99], [-3.33, 3.09, 52.44], [-4.19, 11.21, 53.48], [1.92, 3.79, 50.37], [-1.09, 0.71, 50.35], [4.13, 4.35, 48.8], [1.31, 1.41, 49.05], [-5.83, 7.94, 47.54], [-3.0, 10.89, 47.54], [-5.83, 7.96, 44.81], [4.14, 4.34, 44.82], [1.83, 3.71, 44.81], [-3.0, 10.91, 44.81], [1.31, 1.39, 44.82], [-1.0, 0.76, 44.81], [-5.83, 7.94, 42.08], [-3.0, 10.89, 42.08], [4.14, 4.35, 40.7], [1.31, 1.4, 40.7], [1.83, 3.71, 39.31], [-1.0, 0.77, 39.31], [1.83, 3.7, 36.59], [4.13, 4.36, 36.58], [-5.83, 7.94, 36.59], [-1.01, 0.75, 36.59], [1.3, 1.41, 36.58], [-3.0, 10.89, 36.59], [1.93, 3.72, 33.88], [-1.06, 0.71, 33.83], [4.15, 4.34, 32.32], [1.29, 1.38, 32.58], [-5.99, 7.89, 30.95], [-2.9, 10.91, 31.11], [-6.85, 5.69, 28.98], [-6.04, 7.4, 27.78], [1.1, 1.43, 28.94]], "largest_force_eV_per_A": 0.058}, "notes_on_the_results": {"warnings": ["In the slab of YSF, the elements' potentials have shifted from the bulk's by amounts that differ by 0.50 eV, and their mean places its edges.", "YSF's bare levels, and so the dipole, are those of its partly filled plane, and may be far from a real surface's. So may the line-up, where the crystals hardly bond.", "The joined cell has rearranged, moving an atom of Cl in DyCl₃ by 1.9 Å and an atom of F in YSF by 4.2 Å, and another search could end elsewhere.", "The crystals have begun to react or mix, and the values include that. These atoms have lost at least half of their shortest bonds to their own crystal, and are bonded to the other: 2 Cl of DyCl₃ (from Dy to Y).", "Alone, the slab of YSF has rearranged, moving an atom of F by 2.9 Å. Its bare levels are that slab's, and the work is measured against it."]}, "run_times": ["structure search with the learned potential PET-MAD and D3 (188 atoms): 837 s on 16 vCPUs (AMD EPYC).", "r²SCAN+rVV10 potentials and edges of a bulk crystal in our DFT code, 2 runs (8 to 12 atoms): 7 s each on 16 vCPUs (AMD EPYC).", "HSE06 band edges of a bulk crystal in our DFT code (8 atoms): 21 s on 16 vCPUs (AMD EPYC).", "HSE06 band edges of a bulk crystal in our DFT code (12 atoms): 9 s on 16 vCPUs (AMD EPYC).", "r²SCAN+rVV10 relaxation of a slab in our DFT code, 3 runs (80 to 188 atoms): 62 to 1,374 s each on 16 vCPUs (Intel Xeon).", "r²SCAN+rVV10 single point of a slab in our DFT code, 3 runs (80 to 188 atoms): 48 to 272 s each on 16 vCPUs (Intel Xeon)."]}